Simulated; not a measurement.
{"material": "Pm-3m YAg(110) on Fm-3m PbS(110)", "family": "metals on semiconductors and insulators", "design": {"substrate": "PbS", "film": "YAg", "fit": 1}, "method": "One abrupt interface between two stoichiometric slabs in vacuum, at 0 K, with the film strained to the substrate. Indices are on the axes of each space group's standard setting. Each crystal was relaxed beforehand in r²SCAN+rVV10 in VASP. The learned potential PET-MAD ranked its faces and endings, and with D3 chose the arrangement, and but for magnetic metals and some other magnets set the film's thinning and inner displacements and each slab's far face, which DFT holds as they are. r²SCAN+rVV10 in our DFT code (PAW, 480 eV, dipole correction) relaxed up to 6 Å on each side of the interface, and the same atoms of each slab alone, for up to three pairs of endings. The values are those of the pair with the highest work of separation less the cost of its two cuts, which is the potential's less what the bare slabs gain in DFT. Band edges are those of the unstrained bulk crystals in HSE06, plus any spin–orbit shift, lined up by the atoms' potentials in each slab's middle, and followed to the interface along any field there. The spin–orbit shifts of PbS are HSE06's own, on that build. They're how far the whole zone's edges move, against the mean potential, when the coupling is turned on.", "check_against_measurements": {"summary": "The barriers were compared with published measurements on 249 pairs, whatever face was measured and with a pair's two barriers related by its measured gap, and were 0.45 eV off for electrons and 0.53 for holes (root mean square), with the largest misses on wide gaps. Their differences between two substrates under one metal beat predicting none, though for electrons only narrowly without the gaps of over 5 eV, but those between two metals on one substrate didn't: they were 0.44 eV off against 0.38, though 70% of those measured at 0.2 eV or more had the right sign. The works were compared with those of 62 pairs, mostly from liquid drops on ceramics or glass and then raised by 28% (the median by which the solid metals' calculated surface energies exceed their liquids' measured surface tensions), and were 0.76 J/m² too high on average, most of all on nitrides, SiC and diamond, and their differences were worse than predicting none (1.04 against 0.54 J/m²). The dipole is unchecked. Where two metals' barriers were calculated to differ by 0.65 eV or more, the measured difference was typically a third of that, so a ranking of metals is the calculation's, and may not hold in real contacts. The 25 electron barriers that were calculated at 0.6 eV or less, with 1.5 eV or more for holes, were 0.5 eV too low on average. About a fifth of the library was added after this comparison: most of its magnets, ordered alloys and semimetals, every crystal of over 24 atoms, and those with Pr, Nd or a noble gas. Eleven electron barriers with those metals, seven of them Cr's, were then 0.77 eV off, or 0.43 without Cr on BN, which was 2.2 eV too low. Three more were stopped unfinished.", "properties": {"electron barrier": {"bar": "missed, with an error in a change of substrate of 0.63 eV, against a bar of 0.40 and 1.31 for predicting no change", "least_change_taken_as_resolved": "0.65 eV"}, "hole barrier": {"bar": "missed, with an error in a change of substrate of 0.80 eV, against a bar of 0.40 and 1.71 for predicting no change", "least_change_taken_as_resolved": "0.8 eV"}}, "failed": {"a barrier's change between two metals on one substrate": "an error of 0.44 eV, against a bar of 0.40 and 0.38 for predicting no change", "work of separation": "an error in a change of 1.04 J/m², against a bar of 0.45 and 0.54 for predicting no change"}}, "known_limit": "Against measurements of liquid metals on crystals with a gap, this method's works of separation did worse than predicting no change. They are those of ideal, clean faces, and can be many times the measured ones, above all on diamond, SiC and nitrides. Our DFT code often warns that a k-mesh, which is shifted off Γ, lacks the crystal's symmetry. For 107 bulk crystals with that warning, the HSE06 gaps were within 0.1 eV of VASP's. Its effect on the slabs is untested.", "warnings": ["Nothing tests how far the two crystals would react in time, or whether this interface could be grown. Other faces, endings or oxygen contents can give very different values."], "caution": "Some of these results are doubtful; see the notes after them.", "substrate": {"formula": "PbS", "space_group": "Fm-3m", "lattice_lengths_A": [5.944, 5.944, 5.944], "face": "(110)", "cells_in_the_ending": 1, "outer_planes_before_relaxing": "PbS, PbS at 2.1 Å", "on_the_relaxed_bare_face": "each element's outermost atom lies at a depth of 0.0 Å for Pb and 0.1 Å for S", "hse06_gap_eV": 0.3, "r2scan_rvv10_gap_without_spin_orbit_coupling_eV": 0.59, "spin_orbit_coupling_included": true, "bare_ionisation_energy_eV": 4.57, "bare_electron_affinity_eV": 4.26}, "film": {"formula": "YAg", "space_group": "Pm-3m", "lattice_lengths_A": [3.61, 3.61, 3.61], "face": "(110)", "cells_in_the_ending": 1, "outer_planes_before_relaxing": "YAg, YAg at 2.6 Å", "on_the_relaxed_bare_face": "each element's outermost atom lies at a depth of 0.0 Å for Y and 0.2 Å for Ag", "note": "The lattice lengths are the unstrained crystal's, and the bare levels the strained film's.", "bare_work_function_eV": 3.38}, "fit": "4 cells of YAg(110) on 3 of PbS(110), with [001] along [1-1-2], in 75.0 Å² and 106 atoms; the film is strained by +0.8% and +0.8% in the plane and −0.7% along its normal", "values": {"electron_barrier_eV": null, "hole_barrier_eV": null, "work_of_separation_J_per_m2": 1.73, "shortest_distance_across_A": 2.61, "interface_dipole_eV": null}, "standard_errors": {"electron_barrier_eV": null, "hole_barrier_eV": null, "interface_dipole_eV": null}, "definitions": {"electron_barrier_eV": "The substrate's conduction edge less the Fermi level.", "hole_barrier_eV": "The Fermi level less the substrate's valence edge.", "work_of_separation_J_per_m2": "The energy to part the interface into two relaxed slabs, with the film still strained.", "shortest_distance_across_A": "The shortest distance between an atom of the substrate and one of the film.", "interface_dipole_eV": "How far joining raises the film's levels against the substrate's, from where a common vacuum level puts them.", "standard_errors": "Rough allowances for tied endings, a field in a slab, charge in r²SCAN's bands or a semimetal's gap on the k-mesh. They aren't statistical, and leave out the method's own error."}, "search": ["the learned potential PET-MAD, with D3's dispersion, relaxed 32 placings, and has a work of separation of 1.64 J/m² for this one", "PbS ends, before relaxing and in one cell of its face, in PbS, PbS at 2.1 Å", "YAg ends, before relaxing and in one cell of its face, in YAg, YAg at 2.6 Å"], "other_endings": [], "bonding": "shortest distance across 2.61 Å (Y–S, the film's atom first); contacts within 1.17 times their covalent radii and 0.7 Å of both atoms' shortest: Y–S 8.0 per nm² at 2.61–2.73 Å, Ag–S 4.0 per nm² at 2.71–2.84 Å, Ag–Pb 5.3 per nm² at 2.98–3.37 Å, Y–Pb 2.7 per nm² at 3.26–3.40 Å", "structure": {"cell_A": [[4.203, 5.944, 0.0], [-8.407, 5.944, 0.0], [0.0, 0.0, 48.0]], "symbols": "Pb S Pb S Pb S Pb S Pb S Pb S Pb S Pb S Pb S Pb S Pb S Pb S Pb S Pb S Pb S Pb S Pb S Pb S Pb S Pb S Pb S Pb S Pb S Pb S Pb S Pb S Pb S Pb S Pb S Pb S Pb S Pb S Pb S Y Ag Y Ag Y Ag Y Ag Y Ag Y Ag Y Ag Y Ag Y Ag Y Ag Y Ag Y Ag Y Ag Y Ag Y Ag Y Ag Y Ag Y Ag Y Ag Y Ag", "substrate_atoms": 66, "positions_from_the_learned_potential_A": [[-4.2, 6.17, 7.15], [-4.21, 8.83, 7.23], [-2.1, 8.96, 9.07], [-2.1, 5.98, 9.0], [-4.2, 6.03, 11.37], [-4.2, 8.81, 11.4], [-2.1, 8.92, 13.4], [-2.1, 5.94, 13.4], [-4.2, 5.94, 15.5], [-4.2, 8.92, 15.5], [-2.1, 8.92, 17.6], [-2.1, 5.94, 17.6], [-4.2, 5.94, 19.7], [-4.2, 8.92, 19.7], [-2.1, 8.92, 21.8], [-2.1, 5.94, 21.8], [-4.22, 5.94, 23.92], [-4.29, 8.95, 24.09], [-2.07, 8.8, 25.97], [-2.07, 6.1, 25.88], [-4.24, 4.62, 27.9], [-3.77, 8.34, 28.73], [0.0, 0.22, 7.15], [-0.0, 2.88, 7.23], [2.1, 3.02, 9.07], [-6.3, 5.98, 9.0], [-0.0, 0.08, 11.37], [0.0, 2.87, 11.4], [2.1, 2.97, 13.4], [-6.3, 5.94, 13.4], [0.0, 0.0, 15.5], [-0.0, 2.97, 15.5], [2.1, 2.97, 17.6], [-6.3, 5.94, 17.6], [0.0, 0.0, 19.7], [-0.0, 2.97, 19.7], [2.1, 2.97, 21.8], [-6.3, 5.94, 21.8], [4.16, 5.95, 24.03], [0.04, 2.97, 24.14], [-6.31, 8.85, 26.1], [-6.26, 6.1, 25.91], [-3.6, 11.3, 28.3], [-0.46, 2.12, 28.55], [0.0, 6.17, 7.15], [-0.0, 8.83, 7.23], [-2.1, 3.02, 9.07], [2.1, 5.98, 9.0], [-0.0, 6.03, 11.37], [0.0, 8.81, 11.4], [-2.1, 2.97, 13.4], [2.1, 5.94, 13.4], [-0.0, 5.94, 15.5], [-4.2, 2.97, 15.5], [-2.1, 2.97, 17.6], [2.1, 5.94, 17.6], [-0.0, 5.94, 19.7], [-4.2, 2.97, 19.7], [-2.1, 2.97, 21.8], [2.1, 5.94, 21.8], [0.04, 5.91, 23.98], [-0.01, 8.91, 23.95], [-2.18, 2.71, 26.04], [2.04, 5.95, 25.98], [-1.01, 5.2, 28.36], [-0.01, 7.92, 29.13], [-4.04, 6.48, 40.85], [-0.88, 6.48, 40.65], [-1.94, 4.99, 38.3], [-2.99, 7.96, 38.4], [-4.03, 6.47, 35.78], [-0.88, 6.47, 35.78], [-1.93, 4.95, 33.36], [-2.94, 7.94, 33.05], [-4.25, 6.57, 30.58], [-1.0, 6.3, 31.1], [0.17, 3.5, 40.85], [-5.09, 9.45, 40.65], [-6.14, 7.96, 38.3], [1.22, 4.99, 38.4], [0.17, 3.5, 35.78], [-5.08, 9.44, 35.78], [-6.14, 7.99, 33.32], [1.28, 5.18, 33.01], [0.33, 3.38, 30.7], [-5.07, 9.7, 30.85], [-1.93, 9.45, 40.85], [-2.99, 3.5, 40.65], [0.17, 7.96, 38.3], [-5.09, 4.99, 38.4], [-1.93, 9.44, 35.78], [-2.98, 3.5, 35.78], [0.18, 8.01, 33.28], [-5.11, 4.97, 33.1], [-1.9, 9.3, 30.47], [-2.89, 3.81, 30.9], [2.27, 6.48, 40.85], [-7.19, 6.48, 40.65], [-4.04, 10.93, 38.3], [-0.89, 2.02, 38.4], [2.27, 6.47, 35.78], [-7.19, 6.47, 35.78], [-4.05, 10.9, 33.32], [-0.98, 1.87, 32.96], [2.1, 6.67, 30.22], [-7.26, 6.33, 31.04]], "relaxed_positions_A": [[-4.2, 6.17, 7.15], [-4.21, 8.83, 7.23], [-2.1, 8.96, 9.07], [-2.1, 5.98, 9.0], [-4.2, 6.03, 11.37], [-4.2, 8.81, 11.4], [-2.1, 8.92, 13.4], [-2.1, 5.94, 13.4], [-4.2, 5.94, 15.5], [-4.2, 8.92, 15.5], [-2.1, 8.92, 17.6], [-2.1, 5.94, 17.6], [-4.2, 5.94, 19.7], [-4.2, 8.92, 19.7], [-2.1, 8.92, 21.8], [-2.1, 5.94, 21.8], [-4.22, 5.93, 23.9], [-4.28, 8.95, 24.05], [-2.07, 8.8, 25.97], [-2.04, 6.08, 25.86], [-4.26, 4.62, 27.94], [-3.8, 8.36, 28.73], [0.0, 0.22, 7.15], [-0.0, 2.88, 7.23], [2.1, 3.02, 9.07], [-6.3, 5.98, 9.0], [-0.0, 0.08, 11.37], [0.0, 2.87, 11.4], [2.1, 2.97, 13.4], [-6.3, 5.94, 13.4], [0.0, 0.0, 15.5], [0.0, 2.97, 15.5], [2.1, 2.97, 17.6], [-6.3, 5.94, 17.6], [0.0, 0.0, 19.7], [0.0, 2.97, 19.7], [2.1, 2.97, 21.8], [-6.3, 5.94, 21.8], [4.16, 5.93, 24.02], [0.04, 2.98, 24.1], [-6.3, 8.83, 26.06], [-6.25, 6.07, 25.86], [-3.64, 11.28, 28.23], [-0.41, 2.13, 28.52], [0.0, 6.17, 7.15], [-0.0, 8.83, 7.23], [-2.1, 3.02, 9.07], [2.1, 5.98, 9.0], [-0.0, 6.03, 11.37], [0.0, 8.81, 11.4], [-2.1, 2.97, 13.4], [2.1, 5.94, 13.4], [0.0, 5.94, 15.5], [-4.2, 2.97, 15.5], [-2.1, 2.97, 17.6], [2.1, 5.94, 17.6], [0.0, 5.94, 19.7], [-4.2, 2.97, 19.7], [-2.1, 2.97, 21.8], [2.1, 5.94, 21.8], [0.06, 5.88, 23.98], [-0.02, 8.93, 23.96], [-2.19, 2.7, 26.03], [2.04, 5.93, 26.0], [-1.06, 5.28, 28.32], [-0.02, 7.9, 29.14], [-4.06, 6.46, 40.79], [-0.9, 6.47, 40.6], [-1.96, 4.98, 38.24], [-3.01, 7.95, 38.34], [-4.05, 6.46, 35.73], [-0.9, 6.46, 35.73], [-1.94, 4.93, 33.34], [-2.94, 7.9, 33.06], [-4.27, 6.55, 30.56], [-1.03, 6.33, 31.1], [0.15, 3.49, 40.79], [-5.11, 9.44, 40.6], [-6.16, 7.95, 38.24], [1.2, 4.98, 38.34], [0.15, 3.49, 35.73], [-5.1, 9.43, 35.73], [-6.14, 7.96, 33.28], [1.27, 5.17, 33.0], [0.32, 3.4, 30.68], [-5.09, 9.71, 30.81], [-1.95, 9.44, 40.79], [-3.01, 3.49, 40.6], [0.15, 7.95, 38.24], [-5.11, 4.98, 38.34], [-1.95, 9.43, 35.73], [-3.0, 3.49, 35.73], [0.16, 7.99, 33.27], [-5.12, 4.93, 33.08], [-1.93, 9.31, 30.48], [-2.96, 3.75, 30.93], [2.25, 6.46, 40.79], [-7.21, 6.47, 40.6], [-4.06, 10.92, 38.24], [-0.91, 2.01, 38.34], [2.25, 6.46, 35.73], [-7.21, 6.46, 35.73], [-4.06, 10.88, 33.28], [-0.97, 1.86, 32.99], [2.15, 6.7, 30.22], [-7.32, 6.31, 31.02]], "largest_force_eV_per_A": 0.017}, "notes_on_the_results": {"warnings": ["Spin–orbit coupling may close or invert PbS's gap, so its edges may be out by a few tenths of an eV.", "The joined cell has rearranged, moving an atom of S in PbS by 1.4 Å, and another search could end elsewhere.", "The comparison with measurements had no search of the whole zone, and took every spin–orbit shift from r²SCAN, so it doesn't test how the edges of PbS are found here."], "why_null": "Values of electron_barrier_eV, hole_barrier_eV and interface_dipole_eV that aren't known to be sound are left out."}, "run_times": ["structure search with the learned potential PET-MAD and D3 (106 atoms): 214 s on 16 vCPUs (AMD EPYC).", "r²SCAN+rVV10 potentials and edges of a bulk crystal in our DFT code (2 atoms): 5 s on 16 vCPUs (AMD EPYC).", "HSE06 band edges of a bulk crystal in our DFT code (2 atoms): 8 s on 16 vCPUs (AMD EPYC).", "r²SCAN+rVV10 relaxation of a slab in our DFT code, 3 runs (40 to 106 atoms): 29 to 153 s each on 16 vCPUs (AMD EPYC, Intel Xeon).", "r²SCAN+rVV10 single point of a slab in our DFT code (106 atoms): 119 s on 60 vCPUs (AMD EPYC).", "r²SCAN+rVV10 single point of a slab in our DFT code, 2 runs (40 to 66 atoms): 61 to 110 s each on 16 vCPUs (AMD EPYC).", "HSE06 band edges of PbS, at listed points and over the zone, in our DFT code (2 atoms): 9 s on 16 vCPUs (AMD EPYC).", "HSE06 band edges of PbS over the zone, without and with spin–orbit coupling, each started from r²SCAN, in our DFT code (2 atoms): 54 s on 16 vCPUs (Intel Xeon)."]}